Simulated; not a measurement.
{"film": "amorphous In–Ti oxide (In:Ti = 5:1)", "defect": "an oxygen vacancy", "series": "Oxygen vacancies in amorphous In–Ti oxide (In:Ti = 5:1), from site to site", "method": "Plane-wave PAW DFT in our DFT code, at the one k-point (¼, ¼, ¼) and at the film's own fixed lattice. r²SCAN found the structures, with the middle of a smooth cutoff at 330 eV in the searches and then at 540 eV. HSE06, DD-PBE0 and HISS are single points at those structures, at 510 eV. DD-PBE0 has 1/ε∞ = 0.24 of exact exchange, by the film's calculated ε∞, and HISS is a double range-separated hybrid. An even number of electrons was relaxed without spin, and then tested for a lower magnetic state in r²SCAN, but in the hybrids' single points only at saddles with a narrow gap, and where Ti has about a fifth or more of r²SCAN's highest filled level. \"HSE06, relaxed\" is no single point, but has each structure converged again in HSE06. At each charge DFT relaxed starting structures about the site, and for a full shell that stayed there a learned potential proposed more. The lowest form at the site was taken, which needn't be the lowest in the cell. Where hops were searched, it then settled, step by step, into any lower minimum that it reaches with its electrons kept, either over less than 0.2 eV or, if that minimum is no hop away, by a way no higher than its lowest hop. Values are for the settled form unless they say otherwise. No search was made for single electrons on one or two Ti ions, which r²SCAN may not hold. A vacancy lies at that O site of the perfect film which is left over when all O are matched to those by the least movement, so it can move while trapped electrons stay on some of the same metals. An ionised one often settles at another site, and its main level then includes that move. Annealing, which wasn't done, would let an ionised one find lower sites and the glass close up further about it, and so raise its levels. Where no other start held two electrons, some moved metals or an O by 1 to 3 Å to make room for them, and how fast such a form arises is unknown. A hop moves an O or H by over 1.5 Å to another site, or changes what an H is bonded to. It keeps any trapped electrons at every minimum and saddle on its way, and in r²SCAN has a barrier back of at least 0.15 eV. Its barrier is r²SCAN's highest saddle over the start, with no zero-point energy or correction for images. Where it has several, those within 0.1 eV of that one were tested too, and some lower ones, as where its prefactor is large. Its rate adds the waiting time over any of them that lengthens the wait by a quarter or more in some method. An untested one may still be the slowest. A rate is along that one way, and counts no time in any minimum but the start. A hop's end may fall further. A single hop may be undone, so these aren't the activation energies of diffusion. Climbing-image nudged elastic bands (NEBs) ran towards the likeliest neighbouring minima. A saddle was sought at each hump, and any that converged was relaxed down both sides, until saddles, or NEBs with no hump, joined the two ends, or a few rounds had run. The lowest hops found are given, with each sort of end in turn. Rates are from harmonic transition-state theory with quantum modes and no thermal expansion, times Skodje and Truhlar's tunnelling factor for a parabolic barrier. A prefactor is one saddle's rate divided by exp(−barrier/kT), so it includes the zero-point energy, which the barrier leaves out. Every method's rate has r²SCAN's prefactor, in which any other mode within 15 cm⁻¹ of zero counts as 15. The modes are the whole cell's, at the lower cutoff. Structures and charges are r²SCAN's. A metal counts as bonded to O and to H within 2.65 and 2.45 Å for In and 2.55 and 2.3 Å for Ti. A bond to O is broken or made if it passes that by 0.15 Å on both sides. Coordinates are in Å from the O, the vacant site, the H or the middle of two H.", "film's_making": "The film is modelled by 6 cubic and periodic cells of 155 atoms, with no surface and no hydrogen of their own. They're fully oxidised (In at +3, Ti at +4), so no cation dopes them, and they have no carriers. A learned potential cooled each from a melt, at 30 K/ps from 1,900 to 700 K, at no pressure. Its cations began mixed at random, and cells so small can't show whether they would separate. 1 more of this film's cells was dropped for beginning to crystallise. r²SCAN relaxed the cells to zero pressure, though a cube keeps a shear stress, mostly of 1 to 2 GPa, and aged them: it put a vacancy (neutral, and +2) or a proton at each O, or a hydride beside each metal atom, relaxed, undid that and relaxed again, and kept forms that were over 0.04 eV lower with no O–O or metal–metal bond. A wider search can still find lower ones. A sputtered or ALD film isn't made so, and its structure may differ.", "known_errors": "A random sample of defects was repeated, across some tens of amorphous oxides of In or Sn with various other cations. At the same structures, 55 r²SCAN barriers differed in VASP by 0.04 eV (root mean square; 5% of their mean). Against the RPA at the same structures, 227 barriers differed by 14% of their mean in r²SCAN, 8% in HSE06, 7% in DD-PBE0 and 18% in HISS (root mean squares). On average r²SCAN's were 7% lower, and HISS's 7% higher. The following tests are of the same methods in amorphous In–Ga–Zn oxides, and not in this film. At 34 sites r²SCAN's search was repeated with twice the effort and another seed. Of their 50 lowest barriers, 37 stayed within 0.05 eV. The rest moved by a median of 24%, and three several-fold, mostly as the defect began in another form. At the full cutoff and with opposite finite differences, 12 hops' r²SCAN prefactors moved by 0.08 of a decade (root mean square; 20%), but the harmonic approximation itself wasn't tested. Converged again in cells eight times as large, in r²SCAN at the lower cutoff, 61 barriers moved by 0.10 eV (root mean square; 12% of their mean), and most where the defect rearranges the film widely. Nine more had saddles whose filled level lay over r²SCAN's conduction edge or within 0.3 eV of it, and at least four of those ionised. Even with their electrons kept at the defect, the nine fell by 25% on average (17% in HSE06 at those structures), and two by over 75%. ", "lab_check": "Nothing that this method gives for defects in this film has been checked against measurements. Against six measured amorphous oxides with Sn or Mg, HSE06's gaps were on average 31% too narrow, and HISS's and DD-PBE0's 12 and 15% off (root mean squares). What follows is of the same method in oxides of In, Ga and Zn alone. We found no measured barrier or rate that is known to be this defect's, so these values are unchecked. Models of films' anneals and transistors' drift that were built on like calculations have missed their tests against measurements.", "cell": {"atoms": "In50 Ti10 O95", "side_Å": 12.61, "film's_density_g/cm³": 6.37}, "site": "cell 5, site 75 (In3), an O that was chosen at random, apart from its cell's others", "charges": [{"charge": "+2", "start": {"vacant_O_site_in_the_perfect_film": {"its_metals_(and_how_many_O_each_has)": "In at 2.08 Å (5 O), In at 2.14 Å (6 O), In at 2.21 Å (5 O)", "Bader_charge_e": -1.28, "electron's_potential_energy_over_the_mean_at_O_eV": 0.21}}, "search": "14 relaxations at neighbouring places, 19 NEBs and 24 saddles", "hops": [{"hop": "the vacancy moves", "saddles_on_the_way": 1, "film's_change": {"furthest_move": "O by 1.65 Å", "move_over_0.5_Å": "3 O and 2 In", "bonds_broken": "3 In–O and 1 Ti–O", "bonds_made": "2 In–O"}, "saddle": {"its_unstable_mode_moves_most": "O", "moving_O's_metals": "In at 2.10 Å (5 O), In at 2.10 Å (5 O)", "atoms_within_3.5_Å_of_the_moving_O_xyz": "O 0.00 0.00 0.00; In -1.36 -0.35 1.56; In -1.46 0.68 -1.35; In -0.39 -2.61 -0.29; In 2.37 0.50 1.16; O -0.27 -2.11 1.74; O 1.43 1.34 -2.07; O -2.91 -0.05 0.11; O 3.03 -0.84 -0.26", "imaginary_wavenumber_cm⁻¹": 112}, "end": {"metals_about_the_emptied_site": "In3"}, "end_over_the_start_eV": {"r²SCAN": -0.01, "HSE06": 0.13, "DD-PBE0": 0.12, "HISS": 0.32, "HSE06, relaxed": 0.1}, "barrier_eV": {"r²SCAN": 0.35, "HSE06": 0.48, "DD-PBE0": 0.47, "HISS": 0.65, "HSE06, relaxed": 0.46}, "barrier's_range_across_methods": {"eV": 0.3, "percent_of_their_mean": 63}, "zero-point_change_eV": -0.06, "rates": {"100 °C": {"prefactor_THz": 110.0, "log10_of_the_rate_per_second": {"r²SCAN": 9.3, "HSE06": 7.5, "DD-PBE0": 7.7, "HISS": 5.2, "HSE06, relaxed": 7.8}, "range_in_decades": 4.1}, "250 °C": {"prefactor_THz": 90.0, "log10_of_the_rate_per_second": {"r²SCAN": 10.6, "HSE06": 9.3, "DD-PBE0": 9.4, "HISS": 7.7, "HSE06, relaxed": 9.5}, "range_in_decades": 2.9}, "400 °C": {"prefactor_THz": 83.0, "log10_of_the_rate_per_second": {"r²SCAN": 11.3, "HSE06": 10.3, "DD-PBE0": 10.4, "HISS": 9.1, "HSE06, relaxed": 10.5}, "range_in_decades": 2.3}}}, {"hop": "the vacancy moves", "saddles_on_the_way": 2, "at_the_highest": "a rearrangement on the way", "film's_change": {"furthest_move": "O by 2.59 Å", "move_over_0.5_Å": "1 O and 2 In", "bonds_broken": "4 In–O", "bonds_made": "2 In–O"}, "saddle": {"its_unstable_mode_moves_most": "In", "moving_O's_metals": "In at 2.03 Å (5 O), In at 2.24 Å (5 O), In at 2.26 Å (5 O)", "atoms_within_3.5_Å_of_the_moving_O_xyz": "O 0.00 0.00 0.00; In -0.89 -1.57 -0.94; In -0.36 -0.53 2.15; In 0.28 2.20 -0.45; O -1.64 1.24 1.94; O 1.71 -0.03 2.51; O 1.88 2.33 0.78; O -1.79 2.48 -0.76; In 2.96 -0.82 -1.09; O -0.24 -2.63 1.98; O 0.14 -1.80 -2.82; O 2.62 -2.23 0.38; O 0.08 -3.42 -0.69", "imaginary_wavenumber_cm⁻¹": 56}, "end": {"metals_about_the_emptied_site": "In4"}, "end_over_the_start_eV": {"r²SCAN": 0.08, "HSE06": 0.3, "DD-PBE0": 0.28, "HISS": 0.58, "HSE06, relaxed": 0.3}, "barrier_eV": {"r²SCAN": 0.38, "HSE06": 0.5, "DD-PBE0": 0.48, "HISS": 0.67, "HSE06, relaxed": 0.51}, "barrier's_range_across_methods": {"eV": 0.29, "percent_of_their_mean": 57}, "zero-point_change_eV": -0.06, "other_saddles_that_slow_it": [{"over_r²SCAN's_highest_eV": {"r²SCAN": -0.01, "HSE06": -0.06, "DD-PBE0": -0.06, "HISS": -0.11}, "imaginary_wavenumber_cm⁻¹": 66, "zero-point_change_eV": -0.05, "prefactor_THz": {"100 °C": 79.0, "250 °C": 71.0, "400 °C": 67.0}}], "rates": {"100 °C": {"prefactor_THz": 160.0, "log10_of_the_rate_per_second": {"r²SCAN": 8.7, "HSE06": 7.4, "DD-PBE0": 7.6, "HISS": 5.2, "HSE06, relaxed": 7.2}, "range_in_decades": 3.5}, "250 °C": {"prefactor_THz": 130.0, "log10_of_the_rate_per_second": {"r²SCAN": 10.1, "HSE06": 9.2, "DD-PBE0": 9.3, "HISS": 7.6, "HSE06, relaxed": 9.0}, "range_in_decades": 2.5}, "400 °C": {"prefactor_THz": 120.0, "log10_of_the_rate_per_second": {"r²SCAN": 10.9, "HSE06": 10.2, "DD-PBE0": 10.2, "HISS": 9.0, "HSE06, relaxed": 10.0}, "range_in_decades": 1.9}}, "notes": ["Its rates count the other saddle given too, while the barrier and the prefactor beside them are those of r²SCAN's highest alone. A height over it is from single points at both saddles, as the search left them, with spin tested only at a narrow gap. Relaxed HSE06 takes HSE06's."]}, {"hop": "the vacancy moves", "saddles_on_the_way": 2, "at_the_highest": "a rearrangement on the way", "film's_change": {"furthest_move": "O by 3.51 Å", "move_over_0.5_Å": "5 O and 4 In", "bonds_broken": "5 In–O and 2 Ti–O", "bonds_made": "6 In–O and 2 Ti–O"}, "saddle": {"its_unstable_mode_moves_most": "O", "moving_O's_metals": "In at 2.10 Å (5 O), In at 2.40 Å (7 O), Ti at 2.51 Å (6 O), In at 2.57 Å (6 O)", "atoms_within_3.5_Å_of_the_moving_O_xyz": "O 0.00 0.00 0.00; In -1.20 -1.72 0.07; In 2.17 0.23 -1.00; Ti 0.86 1.27 1.99; In -0.64 2.11 -1.33; O 2.06 1.54 0.72; Ti -2.05 1.24 1.24; O -0.43 2.53 0.99; O 1.04 1.43 -2.19; O -2.74 -0.28 0.59; O -1.01 0.72 2.69; O 1.55 -0.43 2.68; O -0.46 -2.38 1.98; O 2.14 -2.28 -1.13; O -2.59 2.22 -0.44", "imaginary_wavenumber_cm⁻¹": 64}, "end": {"metals_about_the_emptied_site": "In3"}, "end_over_the_start_eV": {"r²SCAN": -1.45, "HSE06": -1.27, "DD-PBE0": -1.29, "HISS": -1.16, "HSE06, relaxed": -1.27}, "barrier_eV": {"r²SCAN": 0.5, "HSE06": 0.64, "DD-PBE0": 0.64, "HISS": 0.76, "HSE06, relaxed": 0.63}, "barrier's_range_across_methods": {"eV": 0.27, "percent_of_their_mean": 42}, "zero-point_change_eV": -0.07, "rates": {"100 °C": {"prefactor_THz": 660.0, "log10_of_the_rate_per_second": {"r²SCAN": 8.1, "HSE06": 6.1, "DD-PBE0": 6.2, "HISS": 4.5, "HSE06, relaxed": 6.4}, "range_in_decades": 3.6}, "250 °C": {"prefactor_THz": 530.0, "log10_of_the_rate_per_second": {"r²SCAN": 9.9, "HSE06": 8.5, "DD-PBE0": 8.6, "HISS": 7.4, "HSE06, relaxed": 8.7}, "range_in_decades": 2.6}, "400 °C": {"prefactor_THz": 480.0, "log10_of_the_rate_per_second": {"r²SCAN": 11.0, "HSE06": 9.9, "DD-PBE0": 9.9, "HISS": 9.0, "HSE06, relaxed": 10.0}, "range_in_decades": 2.0}}}]}, {"charge": "0", "start": {"vacant_O_site_in_the_perfect_film,_which_isn't_the_chosen_one": {"its_metals_(and_how_many_O_each_has)": "Ti at 2.13 Å (5 O), In at 2.18 Å (5 O), In at 2.20 Å (6 O), In at 2.24 Å (7 O)", "Bader_charge_e": -1.3, "electron's_potential_energy_over_the_mean_at_O_eV": 0.28}, "trapped_electrons": {"of_the_highest_filled_level": "In with 4 O has 19% (and gains 0.58 e), In with 4 O has 18% (and gains 0.53 e)", "closest_of_those_metals": "In–In at 2.72 Å, against 3.43 in the perfect film"}}, "search": "25 relaxations at neighbouring places, 23 NEBs and 24 saddles", "ionising": "It can give electrons to the conduction band. In r²SCAN the lowest such way found has its top 0.36 eV over the start. That is only an upper bound, and has no rate, since the band lies well over its true edge at this k-point. That way is lower than any hop that was found at this charge, so in r²SCAN it would probably ionise first.", "hops": [{"hop": "the vacancy moves", "saddles_on_the_way": 3, "film's_change": {"furthest_move": "O by 3.44 Å", "move_over_0.5_Å": "6 O and 3 In", "bonds_broken": "7 In–O and 1 Ti–O", "bonds_made": "7 In–O and 1 Ti–O"}, "saddle": {"its_unstable_mode_moves_most": "O", "moving_O's_metals": "In at 2.02 Å (5 O), In at 2.18 Å (5 O), In at 2.32 Å (5 O)", "atoms_within_3.5_Å_of_the_moving_O_xyz": "O 0.00 0.00 0.00; In -0.58 -1.66 -1.00; In -0.02 -0.60 2.10; In 0.74 2.12 -0.60; O -1.25 1.25 2.00; O -1.32 2.47 -0.89; In -2.63 1.36 0.48; O 2.10 -0.13 2.27; In 2.55 -0.94 -1.56; O 2.33 2.25 0.64; O 0.20 -2.69 1.91; O 0.58 -1.81 -2.85", "imaginary_wavenumber_cm⁻¹": 107}, "end": {"trapped_electrons": {"of_the_highest_filled_level": "In with 4 O has 22% (and gains 0.74 e), In with 5 O has 10% (and gains 0.31 e)", "closest_of_those_metals": "In–In at 2.85 Å, against 3.36 in the perfect film"}, "metals_about_the_emptied_site": "In4"}, "end_over_the_start_eV": {"r²SCAN": 0.04, "HSE06": 0.19, "DD-PBE0": 0.17, "HISS": 0.44, "HSE06, relaxed": 0.15}, "barrier_eV": {"r²SCAN": 1.15, "HSE06": 1.34, "DD-PBE0": 1.37, "HISS": 1.8, "HSE06, relaxed": 1.34}, "barrier's_range_across_methods": {"eV": 0.65, "percent_of_their_mean": 46}, "zero-point_change_eV": -0.05, "rates": {"100 °C": {"prefactor_THz": 76.0, "log10_of_the_rate_per_second": {"DD-PBE0": -4.6, "HISS": -10.4}, "range_in_decades": 5.8}, "250 °C": {"prefactor_THz": 63.0, "log10_of_the_rate_per_second": {"DD-PBE0": 0.6, "HISS": -3.5}, "range_in_decades": 4.1}, "400 °C": {"prefactor_THz": 59.0, "log10_of_the_rate_per_second": {"DD-PBE0": 3.5, "HISS": 0.3}, "range_in_decades": 3.2}}, "notes": ["At the saddle, in r²SCAN, HSE06 and relaxed HSE06, the highest filled level lies over the conduction edge or within 0.3 eV of it, so in a larger cell the band may take its electrons."]}], "notes": ["The search went on past any minimum in which its electrons stayed on the same two metals, or in the same lone pair of a Sn, Sb or Ge, and counted that as its own site."]}], "note_on_the_runs": "A run of rough relaxations has up to four, with the time of all and the steps of the longest.", "run_times": ["rough r²SCAN relaxations of a search, in our DFT code, 12 runs (154 atoms): 299 to 1,348 s each on 4 vCPUs (AMD EPYC, Intel Xeon).", "rough r²SCAN bands, with their saddles and descents, in our DFT code, 42 runs (154 atoms): 112 to 8,476 s each on 4 vCPUs (AMD EPYC, Intel Xeon).", "r²SCAN saddle search and single point, in our DFT code, 5 runs (154 atoms): 246 to 714 s each on 8 vCPUs (AMD EPYC, Intel Xeon).", "single points in HSE06, DD-PBE0, HISS, with the search for lower states, in our DFT code, 8 runs (154 atoms): 42 to 134 s each on one H100.", "HSE06 saddle search and single point, in our DFT code, 4 runs (154 atoms): 32 to 33 s each on one H100.", "r²SCAN relaxation and single point, in our DFT code, 4 runs (154 atoms): 200 to 306 s each on 8 vCPUs (AMD EPYC).", "HSE06 relaxation and single point, in our DFT code, 4 runs (154 atoms): 22 to 31 s each on one H100.", "the whole cell's rough r²SCAN force constants, by finite differences, in our DFT code, 8 runs (154 atoms): 150 to 178 s each on one H100.", "single points in r²SCAN, HSE06, DD-PBE0, HISS, with the search for lower states, in our DFT code, 4 runs (154 atoms): 51 to 61 s each on one H100."]}